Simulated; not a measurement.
{"property": "segregation of a dopant, solute or vacancy to a planar fault", "host": "RuAl", "host_structure": "B2", "fault": "antiphase boundary on (1 1 2), with a shift of 1/2[1 1 -1]", "guest": "V on a site of Al", "series": ["Guests on sites of Al at the antiphase boundary on (1 1 2), with a shift of 1/2[1 1 -1] in B2 RuAl"], "definition": "A segregation energy is that of the cell with the guest at a site, less that with it at the reference, 11.6 Å from the fault's middle. A negative one means that the fault binds the guest. As the clean fault relaxed, its two sides moved 0.5 Å sideways from the ideal structure's.", "method": "r²SCAN, with plane waves and PAW, in a fixed periodic cell of 160 sites, in which the faults lie 24 Å apart and the guest 8.4 Å from its images. The learned potential PET-MAD, which knows no charge, relaxed 15 starts, with the guest or its neighbours pushed off each site. r²SCAN relaxed every atom, from each ideal site, keeping each start's symmetry. The plane waves faded out smoothly about a cutoff of 450 eV, with Gaussian smearing of 0.2 eV, and energies are taken to zero width. It was relaxed on 3×3×1 k-points, and its energy is on 9×7×2. The DFT code's search for lower electronic states ran on each final structure, on the coarser mesh, and included magnetic ones. PBEsol and RPBE repeated the main sites as single points on r²SCAN's structures, at 360 and 360 eV. The structures were scaled by 0.998 for PBEsol and 1.013 for RPBE, which brings the pure host to that functional's own volume. There is no spin–orbit coupling, and no vibration or temperature. Neighbours are listed out to 3.15 Å, or to 1.22 times the nearest one's distance if that is more.", "known_errors": "These segregation energies haven't been checked against measurements. Wider or longer cells, or denser k-meshes, moved the energies of ten substitutional solutes in nonmagnetic elemental metals by 0.005 eV (5%) on average, and at most by 0.02. Larger cells weren't tried in compounds. A search with three times the starts and no symmetry changed one of 13 cases drawn at random, none of them an interstitial, by over 0.01 eV. That was Ni in TiN, by 0.06, which can leave its site in several directions. A metal's expansion is an estimate, corrected by the finer mesh's stress and a guessed stiffness, and can differ by 0.05 Å from its relaxed structure's.", "segregation_energy_on_the_site_nearest_the_fault's_middle_eV": {"r2SCAN": 0.052, "PBEsol": -0.023, "RPBE": 0.034}, "agreement": "The methods disagree on the sign. They span 0.075, or 206% of their mean size.", "sites": [{"height_ang": -0.69, "segregation_energy_eV": {"r2SCAN": 0.052, "PBEsol": -0.023, "RPBE": 0.034}, "r2SCAN": {"without_the_guest": {"neighbours_ang": "1 Ru at 2.486, 2 Ru at 2.511, 1 Ru at 2.580, 1 Ru at 2.591, 2 Al at 2.611, 1 Ru at 2.814, 3 Al at 2.938, 1 Al at 2.968", "bader_charge_e": 1.97}, "neighbours_ang": "2 Ru at 2.461, 1 Ru at 2.466, 1 Ru at 2.519, 1 Ru at 2.540, 2 Al at 2.643, 1 Al at 2.904, 1 Al at 2.932, 1 Ru at 2.975, 2 Al at 2.979", "move_off_the_site_ang": 0.12, "bader_charge_e": 0.99, "segregation_on_the_coarser_mesh_eV": 0.046}}, {"height_ang": -1.89, "segregation_energy_eV": {"r2SCAN": 0.268, "PBEsol": 0.222, "RPBE": 0.243}, "r2SCAN": {"without_the_guest": {"neighbours_ang": "2 Ru at 2.516, 1 Ru at 2.557, 1 Ru at 2.589, 1 Ru at 2.594, 2 Ru at 2.650, 1 Al at 2.876, 1 Ru at 2.903, 2 Al at 2.937, 1 Al at 2.968, 2 Al at 3.023", "bader_charge_e": 2.05}, "neighbours_ang": "2 Ru at 2.478, 1 Ru at 2.483, 1 Ru at 2.530, 1 Ru at 2.596, 2 Ru at 2.638, 1 Al at 2.875, 1 Al at 2.938, 2 Al at 2.952, 1 Ru at 2.984, 2 Al at 3.031", "move_off_the_site_ang": 0.05, "bader_charge_e": 1.16, "segregation_on_the_coarser_mesh_eV": 0.253}}, {"height_ang": -3.09, "segregation_energy_eV": {"r2SCAN": 0.201}, "r2SCAN": {"without_the_guest": {"neighbours_ang": "1 Ru at 2.551, 2 Ru at 2.568, 1 Ru at 2.580, 1 Ru at 2.589, 1 Ru at 2.643, 2 Ru at 2.648, 1 Al at 2.940, 1 Al at 2.945, 2 Al at 2.952, 2 Al at 3.023", "bader_charge_e": 2.1}, "neighbours_ang": "1 Ru at 2.464, 2 Ru at 2.509, 1 Ru at 2.565, 1 Ru at 2.574, 2 Ru at 2.677, 1 Ru at 2.701, 1 Al at 2.900, 2 Al at 2.942, 1 Al at 3.005, 2 Al at 3.050", "move_off_the_site_ang": 0.07, "bader_charge_e": 1.22, "segregation_on_the_coarser_mesh_eV": 0.165}}, {"height_ang": -10.35, "segregation_energy_eV": {"r2SCAN": -0.004}, "r2SCAN": {"without_the_guest": {"neighbours_ang": "8 Ru at 2.583, 3 Al at 2.982, 3 Al at 2.985", "bader_charge_e": 2.12}, "neighbours_ang": "7 Ru at 2.567, 1 Ru at 2.572, 6 Al at 2.988", "move_off_the_site_ang": 0.0, "bader_charge_e": 1.23, "segregation_on_the_coarser_mesh_eV": -0.015}}, {"height_ang": -11.57, "role": "the reference", "stands_at_eV": 0.0, "r2SCAN": {"without_the_guest": {"neighbours_ang": "8 Ru at 2.583, 5 Al at 2.982, 1 Al at 2.985", "bader_charge_e": 2.12}, "neighbours_ang": "6 Ru at 2.567, 2 Ru at 2.571, 4 Al at 2.986, 2 Al at 2.990", "move_off_the_site_ang": 0.0, "bader_charge_e": 1.23}}], "relaxation_volume_at_the_reference_from_the_cell's_pressure_r2SCAN_ang3": -0.1, "clean_fault_r2SCAN": {"energy_mJ_per_m2": 942, "expansion_along_the_normal_ang": 0.1, "volume_for_each_site_ang3": 13.33}, "perfect_crystal_r2SCAN": {"space_group": "Pm-3m (221)", "unstrained_cell_to_which_the_indices_refer": {"a_ang": 2.983, "b_ang": 2.983, "c_ang": 2.983, "alpha": 90.0, "beta": 90.0, "gamma": 90.0}, "bulk_modulus_at_fixed_shape_and_sites_GPa": 220}, "structures_r2SCAN": {"about": "The atoms are those nearest the guest, in Å from it, with z along the fault's normal.", "cell_ang": [[8.438, 0.0, 0.0], [0.0, 10.334, 0.0], [0.0, -1.344, 24.459]], "at_a_height_of_-0.69_ang": ["V 0.000 0.000 0.000", "Ru 2.074 -0.843 -1.022", "Ru -2.074 -0.843 -1.022", "Ru 0.000 0.913 -2.291", "Ru 0.000 -2.517 0.082", "Ru 0.000 2.537 0.133", "Al 2.081 0.606 1.512", "Al -2.081 0.606 1.512", "Al 0.000 -1.081 2.695", "Al 0.000 -1.658 -2.418", "Ru 0.000 1.500 2.569", "Al 2.115 1.738 -1.176", "Al -2.115 1.738 -1.176", "Ru 2.099 -1.976 1.382", "Ru -2.099 -1.976 1.382", "Ru 2.108 3.157 1.419", "Ru -2.108 3.157 1.419", "Al 2.115 0.085 -3.568", "Al -2.115 0.085 -3.568", "Al 2.121 -3.438 -1.200", "Al -2.121 -3.438 -1.200", "Al 4.219 0.059 0.033", "Al 0.000 3.525 -2.373", "Ru 2.111 -0.302 3.842", "Ru -2.111 -0.302 3.842", "Ru 0.000 -3.669 2.499"], "at_the_reference": ["V 0.000 0.000 0.000", "Ru 0.000 2.564 0.000", "Ru 0.000 -2.565 0.000", "Ru -2.097 0.857 1.210", "Ru -2.096 -0.855 -1.213", "Ru 2.097 0.857 1.210", "Ru 2.096 -0.855 -1.213", "Ru 0.000 -0.856 2.423", "Ru 0.000 0.858 -2.424", "Al 0.000 -1.723 -2.437", "Al 0.000 1.723 2.437", "Al -2.115 -1.723 1.217", "Al 2.115 -1.723 1.217", "Al -2.115 1.726 -1.220", "Al 2.115 1.726 -1.220", "Al -2.112 0.003 3.653", "Al 4.219 -0.001 -0.001", "Al 2.112 0.003 3.653", "Al 0.000 3.448 -2.435", "Al 0.000 -3.447 2.436", "Al -2.112 -3.446 -1.218", "Al 2.112 -3.446 -1.218", "Al -2.112 3.448 1.215", "Al 2.112 3.448 1.215", "Al -2.112 0.003 -3.657", "Al 2.112 0.003 -3.657"]}, "run_times": ["r²SCAN relaxation of the perfect crystal, in the DFT code (2 atoms): 15 s on 8 vCPUs (AMD EPYC).", "a search of a boundary's structures on the learned potential PET-MAD (40 atoms): 31 s on 16 vCPUs (Intel Xeon).", "r²SCAN relaxation of a fault, with single points of it and of the perfect crystal, in the DFT code (40 atoms): 887 s on 16 vCPUs (AMD EPYC).", "a search of a guest's sites and forms on the learned potential PET-MAD (160 atoms): 73 s on 16 vCPUs (AMD EPYC).", "r²SCAN runs of the wide cell without a guest, in the DFT code, 2 runs (160 atoms): 278 to 295 s each on 16 vCPUs (AMD EPYC, Intel Xeon).", "r²SCAN relaxation and single point of a guest at one site, in the DFT code (160 atoms): 963 s on 32 vCPUs (Intel Xeon).", "r²SCAN relaxation and single point of a guest at one site, in the DFT code, 5 runs (160 atoms): 1,752 to 2,980 s each on 16 vCPUs (AMD EPYC 9755, Intel Xeon 6975P-C).", "PBEsol search for the perfect crystal's volume, in the DFT code (2 atoms): 6 s on 8 vCPUs (AMD EPYC).", "PBEsol single points on r²SCAN's structures, in the DFT code, 3 runs (160 atoms): 510 to 1,389 s each on 16 vCPUs (AMD EPYC, Intel Xeon, Intel Xeon 6975P-C).", "RPBE search for the perfect crystal's volume, in the DFT code (2 atoms): 9 s on 8 vCPUs (AMD EPYC).", "RPBE single points on r²SCAN's structures, in the DFT code, 3 runs (160 atoms): 622 to 851 s each on 16 vCPUs (Intel Xeon 6975P-C)."]}